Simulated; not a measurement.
{"material": "Fd-3m LaNi₂(111) on R-3 Te₄O₉(0001)", "family": "metals on semiconductors and insulators", "design": {"substrate": "Te4O9", "film": "LaNi2", "fit": 1}, "method": "Our DFT code. r²SCAN+rVV10 with PAW at 480 eV and a dipole correction, on two stoichiometric slabs that meet at one interface, in vacuum. A metal's slab is about 12 Å thick, and another's about 18 to 22 Å, or less in the densest crystals. The learned potential PET-MAD, with D3, thins the strained film, relaxes each slab's far face, and searches the placings of a few stored endings. It moves a magnetic metal, and some other magnets, only as a whole, and those thin as a usual metal does. For up to three pairs of endings, DFT then relaxes up to 6 Å on each side of the interface, with the rest of the film rigid, and the same atoms of each slab alone. The values are those of the pair with the highest work of separation less the cost of its two cuts, which is the potential's less what the bare slabs gain in DFT. Band edges are the unstrained bulk crystals' in HSE06, plus spin–orbit shifts from r²SCAN in VASP where an element is as heavy as Cu (in a magnet, only with Se, Br, Te or I). They are lined up by the atoms' potentials in each slab's middle, and followed to the interface along any field there. Where a metal's carriers enter r²SCAN's own bands, they are read just behind the relaxed atoms. The crystals were relaxed once beforehand in VASP's r²SCAN+rVV10, and PET-MAD ranked their faces.", "check_against_measurements": {"summary": "The barriers were compared with published measurements on 249 pairs, whatever face was measured and with a pair's two barriers related by its measured gap, and were 0.45 eV off for electrons and 0.53 for holes (root mean square), with the largest misses on wide gaps. Their differences between two substrates under one metal beat predicting none, though for electrons only narrowly without the gaps of over 5 eV, but those between two metals on one substrate didn't: they were 0.44 eV off against 0.38, though 70% of those measured at 0.2 eV or more had the right sign. The works were compared with those of 62 pairs, mostly from liquid drops on ceramics or glass and then raised by 28% (the median by which the solid metals' calculated surface energies exceed their liquids' measured surface tensions), and were 0.76 J/m² too high on average, most of all on nitrides, SiC and diamond, and their differences were worse than predicting none (1.04 against 0.54 J/m²). The dipole is unchecked. Where two metals' barriers were calculated to differ by 0.65 eV or more, the measured difference was typically a third of that, so a ranking of metals is the calculation's, and may not hold in real contacts. The 25 electron barriers that were calculated at 0.6 eV or less, with 1.5 eV or more for holes, were 0.5 eV too low on average. About a fifth of the library was added after this comparison: most of its magnets, ordered alloys and semimetals, every crystal of over 24 atoms, and those with Pr, Nd or a noble gas. Eleven electron barriers with those metals, seven of them Cr's, were then 0.77 eV off, or 0.43 without Cr on BN, which was 2.2 eV too low. Three more were stopped unfinished.", "properties": {"electron barrier": {"bar": "missed, with an error in a change of substrate of 0.63 eV, against a bar of 0.40 and 1.31 for predicting no change", "least_change_taken_as_resolved": "0.65 eV"}, "hole barrier": {"bar": "missed, with an error in a change of substrate of 0.80 eV, against a bar of 0.40 and 1.71 for predicting no change", "least_change_taken_as_resolved": "0.8 eV"}}, "failed": {"a barrier's change between two metals on one substrate": "an error of 0.44 eV, against a bar of 0.40 and 0.38 for predicting no change", "work of separation": "an error in a change of 1.04 J/m², against a bar of 0.45 and 0.54 for predicting no change"}}, "known_limit": "Against measurements of liquid metals on crystals with a gap, this method's works of separation did worse than predicting no change. They are those of ideal, clean faces, and can be many times the measured ones, above all on diamond, SiC and nitrides.", "no_result": "In the learned potential PET-MAD the two crystals' atoms mix at once, so the search found no abrupt interface.", "run_times": ["HSE06 band edges of a bulk crystal in our DFT code (26 atoms): 14 s on 60 vCPUs (Intel Xeon).", "r²SCAN+rVV10 potentials and edges of a bulk crystal in our DFT code (26 atoms): 13 s on 16 vCPUs (AMD EPYC)."]}